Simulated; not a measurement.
{"property": "local vibrational modes of a defect", "host": "4H-SiC", "formula": "SiC", "defect": "Sc on a site of Si paired with an interstitial O", "symbol": "Sc_Si–O_i", "charge": "+1", "space_group_of_the_host": "P6_3mc", "series": ["Local modes of an interstitial O paired with another defect, in 4H-SiC", "Local modes of Sc_Si–O_i in 4H-SiC, by charge", "Local modes of Sc_Si–O_i(+1) across hosts"], "method": "Every value is calculated by DFT, and not measured, in the plane-wave PAW program VASP 6.6.1, and is in the meta-GGA r²SCAN unless it's under another method's name. The cell has 96 sites, on the lattice of r²SCAN in our DFT code, with one mean-value k-point, a cutoff of 500 eV and the PAW files C_GW_new, O_GW_new, Sc_sv_GW and Si. Its charge has a uniform background, and its forces no correction for that. Each run began with a rough one in PBEsol, from neutral atoms, whose mismatch in charge can set off a BRMIX warning there. The form and spin that it starts from were the lowest at this charge in HSE06, in a search of many sites, shapes and spins in our DFT code, on an earlier build, in which this charge is stable for some Fermi levels. That leaves out states whose carrier spreads into the host's bands. Such a search misses a lower form in about 4% of cases. r²SCAN relaxed that start, and moved the light atom (O#1) by ±0.02 Å along three axes. The other force constants began as the perfect supercell's in r²SCAN, with guessed springs for new bonds. Those that a local mode needs were then calculated, by further moves along it, until at least 95% of it lay along calculated moves. That analysis is by our own code. To compare methods, the screened hybrid HSE06 and the GGAs PBEsol and RPBE were each set to relax the defect in that cell, and to move it there along the highest of those modes, up to three (only the highest of a degenerate set), allowing for a small change in their shape. All keep that one lattice. Each method's own would change its values. There is no dispersion term, spin–orbit coupling, temperature or zero-point expansion of the lattice.", "lab_check": "For modes of heavier atoms, r²SCAN passed a check against 45 measured lines in semiconductors, with none in an oxide. It found no mode for one. Its harmonic values of the rest were 2.0% off on average and 9% at worst, and its changes between defects in one host were 8% off, with the right sign in 269 of the 270 that were over 3%. HSE06 was about 2% off, and PBEsol and RPBE 3 to 4% too low. Over both H and heavier atoms, 45 isotope shifts were 4.6% off. Most of the measured lines were read in abstracts, reviews and tables, and no mode in a gap of the host's bands was among them.", "known_error": "In 95 defects in oxides, nitrides and other crystals with wide gaps, a cell of about twice this size changed local modes by 0.5% on average and 2.6% at most, but for one that relaxed otherwise. A 2×2×2 k-mesh changed those of about 120 defects by 0.2% on average and 3% at most. Harder PAW files at 950 eV changed 115 defects' modes by 0.5% on average and 7% at most. Moving every atom changed three defects' by at most 0.2%. A mode near a band's edge can count as local in one cell and not in another, and one can be missed if it's weakly localised, above all in a gap, or if it lies mostly on a displaced neighbour. Under 1,000 cm⁻¹ HSE06's values, which come from its forces, are now and then rough. ", "definitions": "A local mode here lies outside the perfect crystal's phonon bands (over 1% above their top, or in a gap and 2.5% clear of them), and has at least 30% of its kinetic energy on the light atoms and their neighbours. The defect's other atoms may have modes of their own, which are given apart, and only where they were calculated and lie over 2% above the bands. The point group is that of the atoms within about 3 Å of the defect, to 0.05 Å. Modes that it makes degenerate are given as one, at their mean, since the cell's shape and its k-points can split them, and can lower the point group too. Wavenumbers are harmonic unless they're called anharmonic, and are for each element's commonest isotope. Whether a mode shows in infrared absorption or Raman scattering isn't calculated. A light atom's force constants and own wavenumbers are with every other atom held, along its three principal axes, and aren't lines of a spectrum. Its quartiles are those of the wavenumbers among which its kinetic energy along that axis is shared once all atoms move. Inside the host's bands these are rough, since they rest mostly on the perfect crystal's force constants, and are no sharp lines. A small v is a vacancy.", "notes": ["In the search another spin lay within about 0.1 eV, so its spin is undecided."], "structure_in_r²SCAN": {"shape": "One Sc lies 0.39 Å from a 4-fold site of Si, with 1 O at 2.02 Å and 5 C at 2.08 to 2.65 Å. One O lies 0.90 Å from a 4-fold site of C, with 1 C at 1.37 Å, 1 Si at 1.67 Å and 1 Sc at 2.02 Å. Those two atoms are 2.02 Å apart. Of the host's other atoms, these have drawn apart: Si–C from 1.89 to 2.63 Å.", "point_group": "C1, but within 0.15 Å of Cs", "atoms_Å": {"O#1": "0.000 0.000 0.000", "C#2": "-1.063 -0.696 0.516", "Si#3": "1.173 0.592 1.032", "Sc#4": "-0.635 -0.396 -1.879", "Si#5": "-0.725 -2.410 1.056", "Si#6": "-2.394 0.434 1.063", "C#7": "-0.651 1.695 -2.233"}, "largest_force_left_eV/Å": 0.009}, "electrons_in_r²SCAN": {"net_spin_μB": 2, "moments_in_the_atoms'_spheres_μB": {"O#1": 0.07, "C#2": 0.38, "Sc#4": 0.12, "C#7": 0.3}, "least_gap_within_one_spin_at_the_k_point_eV": 0.47, "energies_of_other_net_spins_above_it_unrelaxed_eV": {"0 μB, with every electron paired (opposed spins weren't tried, and may lie lower)": 0.39, "4 μB": 2.9}}, "top_of_the_host's_phonon_bands_in_r²SCAN": "956 cm⁻¹, from the force constants of a perfect cell of 160 sites. Those lack the long-range field of the longest longitudinal optical waves, which may lie higher, or in a gap. Without that field a gap among the optical bands can also close, and a mode in it then isn't listed.", "local_modes": [{"r²SCAN_wavenumber_cm⁻¹": 1211, "degeneracy": 1, "lies": "27% above the host's phonon bands", "motion": "It mainly stretches C#2–O#1.", "shares_of_its_kinetic_energy": {"C#2": 0.54, "O#1": 0.43}, "moves_for_a_longest_of_1": {"O#1": "0.65 0.40 -0.12", "C#2": "-0.75 -0.52 0.41", "Si#5": "-0.02 0.05 -0.02"}, "changes_of_bonds_with_those_moves": {"O#1–C#2": 1.75, "O#1–Si#3": -0.56, "O#1–Sc#4": 0.19}, "direction_of_O#1's_move": "81° from the c axis", "isotopes_in_r²SCAN": [{"change": "¹⁸O in place of ¹⁶O at O#1", "wavenumber_cm⁻¹": 1183, "shift_cm⁻¹": -28.9}, {"change": "¹³C in place of ¹²C at C#2", "wavenumber_cm⁻¹": 1186, "shift_cm⁻¹": -25.1}], "by_method_cm⁻¹": {"r²SCAN": 1211, "HSE06": 1259, "PBEsol": 1182, "RPBE": 1175}, "methods'_range_as_%_of_their_mean": 7.0}, {"r²SCAN_wavenumber_cm⁻¹": 968, "degeneracy": 1, "lies": "1% above the host's phonon bands, but so near them that the longest longitudinal optical waves, which the cell lacks, may reach it", "motion": "It's mostly a motion of other atoms, with under a tenth of its kinetic energy on O#1.", "shares_of_its_kinetic_energy": {"C#2": 0.67, "Si#5": 0.1, "Si#6": 0.1}, "moves_for_a_longest_of_1": {"C#2": "0.53 -0.85 -0.01", "Si#5": "-0.11 0.22 -0.04", "Si#6": "-0.15 0.19 0.04"}, "isotopes_in_r²SCAN": [{"change": "¹³C in place of ¹²C at C#2", "no_value": "It then mixes with other modes, or no longer counts as local."}], "by_method_cm⁻¹": {"r²SCAN": 968, "HSE06": 976, "PBEsol": 937, "RPBE": 952}, "methods'_range_as_%_of_their_mean": 4.1}], "light_atoms_in_r²SCAN": [{"atom": "O#1", "neighbours_Å": {"C#2": 1.371, "Si#3": 1.67, "Sc#4": 2.023}, "principal_axes": [{"axis": "-0.86 -0.51 -0.06", "force_constant_eV/Å²": 48.9, "own_wavenumber_cm⁻¹": 912, "quartiles_cm⁻¹": [540, 820, 1210]}, {"axis": "-0.02 -0.08 1.00", "force_constant_eV/Å²": 21.1, "own_wavenumber_cm⁻¹": 600, "quartiles_cm⁻¹": [380, 520, 780]}, {"axis": "-0.52 0.85 0.06", "force_constant_eV/Å²": 4.39, "own_wavenumber_cm⁻¹": 273, "quartiles_cm⁻¹": [190, 210, 290]}]}], "bonds_by_method_Å": {"O#1–C#2": {"r²SCAN": 1.371, "HSE06": 1.361, "PBEsol": 1.371, "RPBE": 1.377}}, "host_crystal": {"primitive_cell_Å": ["3.0779 0.0000 0.0000", "-1.5390 2.6655 0.0000", "0.0000 0.0000 10.0772"], "supercell_matrices": {"96 sites": [[4, 2, 0], [-2, 2, 0], [1, 2, 1]]}}, "run_times": ["r²SCAN relaxation, force constants and local modes, in VASP, in the small cell (97 atoms): 2,925 s on 16 vCPUs (AMD EPYC).", "HSE06 relaxation and displacements, in VASP, in the small cell (97 atoms): 3,476 s on 32 vCPUs (Intel Xeon).", "PBEsol relaxation and displacements, in VASP, in the small cell (97 atoms): 925 s on 16 vCPUs (AMD EPYC).", "RPBE relaxation and displacements, in VASP, in the small cell (97 atoms): 906 s on 16 vCPUs (Intel Xeon).", "r²SCAN single point at another spin, in VASP, in the small cell, 2 runs (97 atoms): 127 to 238 s each on 16 vCPUs (AMD EPYC)."]}